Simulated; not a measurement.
{"title": "Electromigration barriers: the Al antisite with a vacancy in Ru2Al3", "crystal": {"formula": "Ru2Al3", "structure": "Os2Al3 type", "space group": "I4/mmm (139)", "r²SCAN conventional cell's edges in Å, and its angles": [3.077, 3.077, 14.286, 90.0, 90.0, 90.0]}, "method": "Plane-wave PAW DFT in our DFT code, in a periodic cell of 125 sites, at the perfect crystal's lattice at 0 K, with no spin–orbit coupling or zero-point energy. The learned potential PET-MAD proposed the starting structures, and gives none of the values. Structures and vibrations are r²SCAN's, without spin, with 0.25 eV of Gaussian smearing and k-points about 0.24 Å⁻¹ apart. Energies are single points on an interpolated mesh that is three times as fine, extrapolated from 0.15 eV of smearing to none, each with a search for lower electronic and magnetic states at 0.41 Å⁻¹. PBEsol and RPBE take those structures, scaled to their own volumes of the crystal. The smooth cutoff's middle is 450 eV in r²SCAN and 360 eV in the others. Each energy is corrected to zero pressure, by r²SCAN's stress and bulk modulus. The vibrations of the saddle of hop 13 were run separately, in 13 minutes on an H100, and aren't among its listed runs.", "lab_check": "This method missed its lab check. The main method differed from the measured values of 12 energies of vacancies' formation and migration by 12% on average; 5 elements' activation energies of self-diffusion by 3% on average; 5 elements' diffusion coefficients at high temperatures by a factor of 6.9 on average (all too low); 7 tracers' activation energies in compounds by 27% on average (5 too high); and 4 tracers' diffusion coefficients in compounds by a factor of 110 on average (all too low). Those are in Al, Co, Cu, Mo, MoSi2, Ni2Si, Ni3Al, NiAl, TiAl and W, and we found no firm value for Ru, Rh or Ir. Only the compounds' tracers were outside our limits. Compounds were taken as exactly stoichiometric, though a slight excess of one element can move their energies by more than these misses.", "our_tests": "In r²SCAN, in five or six crystals of high symmetry, cells of over twice the size moved 24 single defects' formation energies by 2% on average (0.13 eV at most), and 10 vacancies' barriers by 2% (0.08 eV). One of those cells' 9 searches for an interstitial missed its lowest form, by 0.2 eV. Denser k-points moved such energies by under 1% on average, and prefactors by up to threefold. A second search, on another potential, repeated 20 of 20 defects' barriers, and VASP's single points differed on 13 by under 1% on average (0.04 eV at most). A search can still miss a lower form or route. ", "about": "As this defect travels it carries 1 Al atom with it and 2 Ru atoms the other way. A migration barrier is the highest saddle of the lowest route found on which the defect advances without end, over the lowest form that has the same atoms, which needn't lie on that route. How much it carries depends on its number too, so the activation energy adds its formation energy, with atoms taken from or given to the bulk. That is an effective energy at 300 °C, with the chemical potentials that the bulk's single defects set at the exact composition. Rates are from classical harmonic transition-state theory, with the forms in equilibrium with each other, and are poor for barriers under about 0.15 eV. All methods use r²SCAN's vibrations of all the free atoms, in which any mode under 1.0 THz counts as that, but for a saddle's unstable one. Diffusion is that of a walk on the listed hops. A hop with no prefactor of its own takes that of r²SCAN's limiting one, and a form with no vibrations of its own takes the entropy of r²SCAN's lowest. The walk's count of parallel paths can be threefold off. The temperatures stand for a working chip, an accelerated test and the hottest step in making its wiring, at zero pressure. The current's force isn't calculated here. Lengths are in Å, volumes in Å³, charges in e and moments in μB. Bader charges are rough, and are left out where the program found their basins unstable.", "search": {"about": "The potential tried hops of near atoms of either element into an empty site, and of two in a chain where one alone fell back. The defect had to stay within about 5 Å across, with at most three further misplaced atoms or empty sites. It sought no saddle over 7 eV. r²SCAN screened the likely hops by single points, and refined the lowest routes by climbing-image elastic bands.", "on the potential": {"forms": 276, "elastic bands": 658}, "in r²SCAN": {"single points": 57, "relaxations": 13, "elastic bands": 14}}, "effective formation energy of its lowest form, eV": {"r²SCAN": 3.67, "PBEsol": 3.56, "RPBE": 3.35, "spread": "0.31 eV, or 9% of their mean size"}, "binding energy of form 1 against its parts far apart (Ru vacancy and Al on Ru's site), in eV, positive if bound": {"r²SCAN": 0.33, "PBEsol": 0.3, "RPBE": 0.3}, "supercell": [[-7.6927, -7.6927, -7.143], [-7.6927, 7.6927, -7.143], [7.6927, -7.6927, -7.143]], "perfect crystal, in r²SCAN": {"Al": {"mean Bader charge": 1.98, "mean Bader volume": 5.53}, "Ru": {"mean Bader charge": -2.96, "mean Bader volume": 25.5}}, "forms, with energies over each method's lowest": [{"form": 1, "energy, eV": {"r²SCAN": 0.0, "PBEsol": 0.0, "RPBE": 0.0}, "in r²SCAN": {"parts": [{"part": "Ru vacancy", "neighbours": {"Al": "4 at 2.40, 2 at 2.71, 2 at 2.73, 1 at 3.01, 1 at 3.24", "Ru": "1 at 3.02, 2 at 3.05, 1 at 3.08"}, "neighbours in the perfect cell": {"Al": "4 at 2.51, 4 at 2.65, 1 at 2.86", "Ru": "1 at 3.02, 4 at 3.08"}, "neighbours' mean Bader charges": {"Al": 1.58, "Ru": -3.24}}, {"part": "Al on Ru's site", "neighbours": {"Al": "4 at 2.65, 2 at 2.72, 2 at 2.80, 1 at 3.16", "Ru": "1 at 2.66, 1 at 2.82, 2 at 2.97"}, "Bader charge": 0.72, "Bader volume": 11.9}], "the parts' distances from each other, from an antisite's lattice site": [3.08], "structure": {"elements, in order": "Al76Ru48", "positions": [[-3.077, -9.2452, -14.2526], [-3.0768, -9.1865, -16.9496], [-3.0771, -9.2473, -11.5483], [-6.1612, -6.1521, -14.2693], [-6.1159, -6.1581, -17.0614], [-6.1515, -6.1633, -11.5006], [-4.7278, -7.6284, -7.2271], [-4.6069, -7.7222, -9.9147], [-12.2305, 0.0989, -11.5285], [-3.0771, -6.141, -14.2217], [-3.0772, -6.1677, -16.9085], [-3.0771, -6.1454, -11.4949], [-1.4264, -7.6283, -7.2271], [-1.5475, -7.7221, -9.9146], [-9.3088, 0.099, -11.5284], [1.5401, -7.6989, -7.1583], [1.5544, -7.6965, -9.925], [-6.1745, -0.0009, -11.5253], [4.6157, -7.6956, -7.151], [4.6157, -7.687, -9.9106], [-3.0771, -0.0041, -11.5292], [-9.0939, -3.205, -14.3629], [-9.2378, -3.0706, -17.0587], [-9.1602, -3.1433, -11.4298], [-7.6857, -4.6094, -7.1426], [-7.6758, -4.6385, -9.8979], [0.009, -12.3206, -11.5087], [-6.1562, -3.0797, -14.2897], [-6.1134, -3.1018, -17.084], [-6.1816, -3.0474, -11.5096], [-4.6508, -4.5753, -7.1776], [-4.6315, -4.5899, -9.932], [-4.5413, -4.6741, -4.4427], [-3.077, -3.0778, -14.2798], [-3.077, -3.1062, -17.0628], [-3.0771, -3.0629, -11.5127], [-1.5034, -4.5753, -7.1776], [-1.5227, -4.5901, -9.9319], [-1.6129, -4.674, -4.4426], [1.5315, -4.6094, -7.1427], [1.5217, -4.6385, -9.8978], [1.5296, -4.6278, -4.3656], [4.6156, -4.6145, -7.1378], [4.6157, -4.62, -9.8916], [4.6156, -4.6222, -4.3739], [-7.6763, -1.5457, -7.1256], [-7.7306, -1.4919, -9.9147], [0.0182, -9.2451, -11.5061], [-4.64, -1.5323, -7.1566], [-4.6196, -1.5295, -9.9186], [-4.5974, -1.5354, -4.3814], [-1.5141, -1.5324, -7.1566], [-1.5345, -1.5294, -9.9186], [-1.5567, -1.5355, -4.3815], [1.5221, -1.5457, -7.1256], [1.5766, -1.492, -9.9148], [1.5202, -1.5525, -4.3632], [-7.6855, 1.5406, -7.1263], [-7.7308, 1.5347, -9.9184], [-0.0027, -6.1633, -11.5005], [-4.6327, 1.5403, -7.1553], [-4.6137, 1.5272, -9.9258], [-4.603, 1.5507, -4.3803], [-1.5214, 1.5402, -7.1553], [-1.5404, 1.5272, -9.9258], [-1.551, 1.5507, -4.3803], [-0.0016, -0.0062, -0.0152], [-0.0159, -0.0038, -2.782], [0.0204, -0.0009, -11.5253], [-7.6907, 4.6128, -7.1467], [-7.7336, 4.5908, -9.9409], [0.0274, -3.0475, -11.5095], [-4.753, 4.4875, -7.2197], [-4.6092, 4.6221, -9.9156], [-4.6865, 4.5492, -4.2867], [-10.7698, -1.6978, -12.9554], [-3.0771, -9.2291, -8.4679], [-6.1279, -6.1649, -19.933], [-6.1549, -6.1481, -8.678], [-4.6151, -7.6982, -12.7376], [-4.6197, -7.69, -15.7245], [-3.0773, -6.146, -8.6489], [-1.5391, -7.6982, -12.7376], [-9.2269, 0.0028, -8.5814], [1.5454, -7.6904, -12.7666], [-6.1674, 0.0051, -8.6687], [-3.0771, 0.0304, -5.652], [-3.077, 0.0021, -8.6531], [-1.5323, -10.7777, -12.767], [-9.23, -3.072, -8.6644], [-7.6889, -4.6139, -12.7709], [-7.6663, -4.6363, -15.8408], [1.5581, -10.7893, -12.7664], [-6.1722, -3.0584, -8.6768], [-4.6236, -4.6045, -12.7449], [-4.6121, -4.6203, -15.7617], [-3.0772, -3.073, -5.6598], [-3.077, -3.0837, -8.6562], [-1.5305, -4.6046, -12.745], [-9.2349, 3.0722, -8.6189], [1.5348, -4.614, -12.7708], [-6.1806, 3.0564, -8.6977], [-3.0769, 3.1862, -5.6216], [-3.0771, 3.0827, -8.6525], [-7.8075, -1.5213, -12.7678], [0.0132, -9.2449, -8.6669], [-4.6324, -1.5362, -12.7805], [3.0825, -9.2398, -8.6637], [-1.5217, -1.5362, -12.7805], [-1.5439, -1.5471, -1.5207], [1.6536, -1.5213, -12.7674], [1.5251, -1.5524, -1.5238], [-7.719, 1.5279, -12.79], [0.0007, -6.1481, -8.678], [-4.62, 1.5336, -12.7755], [3.0775, -6.1528, -8.6513], [-1.5342, 1.5336, -12.7754], [-1.539, 1.5399, -1.5083], [-0.0068, 0.0023, -5.6237], [0.0135, 0.0051, -8.6688], [-0.0196, -3.0967, -5.6235], [0.0181, -3.0584, -8.6768], [3.0708, -3.085, -5.624], [3.0761, -3.0719, -8.6646]]}}}, {"form": 2, "energy, eV": {"r²SCAN": 0.29, "PBEsol": 0.24, "RPBE": 0.24}, "in r²SCAN": {"parts": ["Ru vacancy", "Al on Ru's site"], "the parts' distances from each other, from an antisite's lattice site": [4.66]}}, {"form": 3, "energy, eV": {"r²SCAN": 0.42, "PBEsol": 0.37, "RPBE": 0.37}, "in r²SCAN": {"parts": ["Ru vacancy", "Al on Ru's site"], "the parts' distances from each other, from an antisite's lattice site": [4.31]}}, {"form": 4, "energy, eV": {"r²SCAN": 1.06, "PBEsol": 1.09, "RPBE": 1.01}, "in r²SCAN": {"parts": [{"part": "Al vacancy", "site's multiplicity and symmetry": "4, 4mm"}, "Al on Ru's site", "Al on Ru's site"], "the parts' distances from each other, from an antisite's lattice site": [2.51, 2.86, 4.66]}}, {"form": 5, "energy, eV": {"r²SCAN": 1.47, "PBEsol": 1.49, "RPBE": 1.36}, "in r²SCAN": {"parts": [{"part": "Al vacancy", "site's multiplicity and symmetry": "4, 4mm"}, "Al on Ru's site", "Al on Ru's site"], "the parts' distances from each other, from an antisite's lattice site": [2.86, 4.2, 3.08]}}, {"form": 6, "energy, eV": {"r²SCAN": 1.5, "PBEsol": 1.41, "RPBE": 1.32}, "in r²SCAN": {"parts": ["Ru vacancy", "Al on Ru's site", "Al on Ru's site", {"part": "Ru on Al's site", "site's multiplicity and symmetry": "4, 4mm"}], "the parts' distances from each other, from an antisite's lattice site": [3.08, 4.66, 2.51, 4.66, 2.51, 2.86]}}, {"form": 7, "energy, eV": {"r²SCAN": 1.55, "PBEsol": 1.45, "RPBE": 1.37}, "in r²SCAN": {"parts": [{"part": "Al vacancy", "site's multiplicity and symmetry": "4, 4mm"}, "Al on Ru's site", "Al on Ru's site"], "the parts' distances from each other, from an antisite's lattice site": [2.51, 5.21, 4.66]}}, {"form": 8, "energy, eV": {"r²SCAN": 1.77, "PBEsol": 1.74, "RPBE": 1.59}, "in r²SCAN": {"parts": [{"part": "Al vacancy", "site's multiplicity and symmetry": "4, 4mm"}, "Al on Ru's site", "Al on Ru's site", "Al on Ru's site", {"part": "Ru on Al's site", "site's multiplicity and symmetry": "4, 4mm"}], "the parts' distances from each other, from an antisite's lattice site": [2.51, 4.2, 2.86, 2.7, 4.66, 4.66, 2.86, 3.08, 2.51, 2.51], "other atoms far off any site, with that distance": [["Ru", 0.66]]}}, {"form": 9, "energy, eV": {"r²SCAN": 2.03, "PBEsol": 1.9, "RPBE": 1.81}, "in r²SCAN": {"parts": [{"part": "Al vacancy", "site's multiplicity and symmetry": "4, 4mm"}, "Al on Ru's site", "Al on Ru's site", "Al on Ru's site", {"part": "Ru on Al's site", "site's multiplicity and symmetry": "4, 4mm"}], "the parts' distances from each other, from an antisite's lattice site": [2.51, 4.2, 2.51, 3.08, 4.66, 3.08, 2.51, 4.66, 2.86, 2.51]}}, {"form": 10, "energy, eV": {"r²SCAN": 2.3, "PBEsol": 2.11, "RPBE": 1.99}, "in r²SCAN": {"parts": ["Ru vacancy", "Al on Ru's site", "Al on Ru's site", {"part": "Ru on Al's site", "site's multiplicity and symmetry": "4, 4mm"}], "the parts' distances from each other, from an antisite's lattice site": [4.66, 4.66, 2.51, 3.08, 2.86, 4.2]}}, {"form": 11, "energy, eV": {"r²SCAN": 2.59, "PBEsol": 2.48, "RPBE": 2.32}, "in r²SCAN": {"parts": [{"part": "Al vacancy", "site's multiplicity and symmetry": "4, 4mm"}, "Al on Ru's site", "Al on Ru's site", "Al on Ru's site", {"part": "Ru on Al's site", "site's multiplicity and symmetry": "4, 4mm"}], "the parts' distances from each other, from an antisite's lattice site": [2.86, 2.51, 2.51, 2.7, 4.66, 4.66, 2.51, 3.08, 4.2, 2.86], "other atoms far off any site, with that distance": [["Ru", 0.83]]}}, {"form": 12, "energy, eV": {"r²SCAN": 3.13, "PBEsol": 2.98, "RPBE": 2.78}, "in r²SCAN": {"parts": [{"part": "Al vacancy", "site's multiplicity and symmetry": "4, 4mm"}, "Al on Ru's site", "Al on Ru's site", "Al on Ru's site", {"part": "Ru on Al's site", "site's multiplicity and symmetry": "4, 4mm"}], "the parts' distances from each other, from an antisite's lattice site": [5.21, 2.51, 4.2, 4.35, 4.66, 3.08, 2.86, 4.66, 2.51, 4.2], "other atoms far off any site, with that distance": [["Ru", 0.68]]}}], "hops, with energies likewise": [{"hop": 1, "from form": 4, "to form": 2, "moves": ["Al goes 2.04 Å, from Ru's site to Al's site"], "saddle, eV": {"r²SCAN": 1.07, "PBEsol": 1.03, "RPBE": 0.96}}, {"hop": 2, "from form": 2, "to form": 7, "moves": ["Al goes 1.96 Å, from Al's site to Ru's site"], "saddle, eV": {"r²SCAN": 1.55, "PBEsol": 1.45, "RPBE": 1.37}, "note": "Its highest point is an end."}, {"hop": 3, "from form": 3, "to form": 3, "moves": ["Al goes 2.6 Å, from Al's site to Ru's site", "Al goes 2.6 Å, from Ru's site to Al's site"], "saddle, eV": {"r²SCAN": 2.05, "PBEsol": 1.8, "RPBE": 1.7}}, {"hop": 4, "from form": 7, "to form": 4, "moves": ["Al goes 2.44 Å, from Al's site to Al's site"], "saddle, eV": {"r²SCAN": 2.22, "PBEsol": 2.12, "RPBE": 2.0}}, {"hop": 5, "from form": 6, "to form": 9, "moves": ["Al goes 2.18 Å, from Al's site to Ru's site"], "saddle, eV": {"r²SCAN": 2.32, "PBEsol": 2.11, "RPBE": 1.99}}, {"hop": 6, "from form": 4, "to form": 6, "moves": ["Ru goes 2.3 Å, from Ru's site to Al's site"], "saddle, eV": {"r²SCAN": 2.52, "PBEsol": 2.4, "RPBE": 2.24}, "r²SCAN Vineyard prefactor from form 1, THz": 7.8}, {"hop": 7, "from form": 4, "to form": 4, "moves": ["Al goes 2.75 Å, from Al's site to Al's site"], "saddle, eV": {"r²SCAN": 2.51, "PBEsol": 2.45, "RPBE": 2.3}}, {"hop": 8, "from form": 11, "to form": 8, "moves": ["Ru goes 1.25 Å"], "saddle, eV": {"r²SCAN": 2.6, "PBEsol": 2.49, "RPBE": 2.33}}, {"hop": 9, "from form": 1, "to form": 3, "moves": ["Ru goes 3.02 Å along about ⟨001⟩, from Ru's site to Ru's site"], "saddle, eV": {"r²SCAN": 2.58, "PBEsol": 2.48, "RPBE": 2.31}}, {"hop": 10, "from form": 5, "to form": 1, "moves": ["Al goes 2.75 Å, from Al's site to Al's site", "Al goes 2.44 Å, from Ru's site to Al's site"], "saddle, eV": {"r²SCAN": 2.6, "PBEsol": 2.49, "RPBE": 2.33}}, {"hop": 11, "from form": 8, "to form": 6, "moves": ["Al goes 2.55 Å, from Al's site to Al's site", "Al goes 2.32 Å, from Ru's site to Al's site"], "saddle, eV": {"r²SCAN": 2.76, "PBEsol": 2.6, "RPBE": 2.42}}, {"hop": 12, "from form": 10, "to form": 5, "moves": ["Ru goes 2.3 Å, from Al's site to Ru's site"], "saddle, eV": {"r²SCAN": 3.11, "PBEsol": 2.92, "RPBE": 2.74}}, {"hop": 13, "from form": 12, "to form": 11, "moves": ["Al goes 2.17 Å, from Al's site to Al's site"], "saddle, eV": {"r²SCAN": 3.18, "PBEsol": 3.04, "RPBE": 2.84}, "r²SCAN Vineyard prefactor from form 1, THz": 20.0}, {"hop": 14, "from form": 10, "to form": 12, "moves": ["Al goes 2.31 Å, from Al's site to Ru's site"], "saddle, eV": {"r²SCAN": 3.27, "PBEsol": 3.02, "RPBE": 2.83}, "r²SCAN Vineyard prefactor from form 1, THz": 30.0}], "directions": {"in the basal plane": {"the hops in one period of r²SCAN's route, each in some orientation and sense": [6, 5, 5, 6, 7, 6, 5, 5, 6, 7], "limiting hop": {"r²SCAN": 6, "PBEsol": 6, "RPBE": 6}, "migration barrier, eV": {"r²SCAN": 2.52, "PBEsol": 2.4, "RPBE": 2.24, "spread": "0.28 eV, or 12% of their mean size"}, "form 1 isn't on this route, whose barrier from its own lowest form is, in eV": {"r²SCAN": 1.47, "PBEsol": 1.36, "RPBE": 1.29}, "activation energy, with its formation, eV": {"r²SCAN": 6.19, "PBEsol": 5.96, "RPBE": 5.59, "spread": "0.60 eV, or 10% of their mean size"}, "r²SCAN migration volume": -0.2, "rates": {"r²SCAN unstable mode, i THz": 3.1, "r²SCAN Vineyard prefactor from form 1, in the fixed cell, THz": 7.8, "prefactor with thermal expansion, as used, THz": 7.1, "log10 of the passages over one such saddle each way, per second, over the number of defects in the lowest form": {"100 °C": {"r²SCAN": -21.2, "PBEsol": -19.6, "RPBE": -17.4, "spread": 3.8}, "300 °C": {"r²SCAN": -9.3, "PBEsol": -8.2, "RPBE": -6.8, "spread": 2.5}, "400 °C": {"r²SCAN": -6.0, "PBEsol": -5.1, "RPBE": -3.9, "spread": 2.1}}}, "log10 of the defect's own diffusion coefficient at 300 °C, in cm²/s": {"r²SCAN": -25.6, "PBEsol": -24.5, "RPBE": -23.1}, "limiting saddle, in r²SCAN": {"moving atoms": [{"element": "Ru", "off the straight line": 0.15, "neighbours": {"Al": "1 at 2.45, 2 at 2.49, 1 at 2.57, 1 at 2.61, 1 at 3.01", "Ru": "1 at 2.70"}, "Bader charge": -2.62, "Bader volume": 28.1}], "structure": {"elements, in order": "Al76Ru48", "positions": [[-3.0401, -9.3569, -14.1823], [-4.6963, -7.7376, -15.6278], [-3.0979, -9.2196, -11.5468], [-6.2685, -6.0304, -14.2112], [-6.1775, -6.0986, -17.1355], [-6.157, -6.1521, -11.5048], [-4.7067, -7.5907, -7.2101], [-4.6177, -7.7035, -9.8924], [-12.1439, -0.0522, -11.4684], [-3.0344, -6.0746, -14.2393], [-3.071, -6.0423, -17.0947], [-3.095, -6.1622, -11.5291], [-1.4439, -7.592, -7.2372], [-1.5431, -7.7003, -9.9275], [-9.2923, -0.0079, -11.5833], [1.5295, -7.6789, -7.1512], [1.5621, -7.6885, -9.9293], [-6.1823, -0.0108, -11.5233], [4.6224, -7.6818, -7.1399], [4.6163, -7.6878, -9.8996], [-3.0685, -0.0102, -11.5264], [-9.1057, -3.196, -14.3745], [-9.2434, -3.0684, -17.0831], [-9.2662, -2.9892, -11.3636], [-7.6779, -4.6219, -7.1385], [-7.7056, -4.6061, -9.9154], [0.0024, -12.3061, -11.5191], [-6.1694, -3.0748, -14.2792], [-6.128, -3.0729, -17.0717], [-6.177, -3.0358, -11.4959], [-4.634, -4.5968, -7.1695], [-4.6199, -4.5956, -9.9381], [-4.5891, -4.6039, -4.4017], [-3.0828, -3.0822, -14.275], [-3.0817, -3.0858, -17.0487], [-3.0733, -3.0599, -11.5154], [-1.5188, -4.609, -7.1681], [-1.544, -4.615, -9.9399], [-1.5304, -4.6285, -4.3907], [1.5491, -4.6049, -7.1466], [1.5662, -4.591, -9.9137], [1.5039, -4.664, -4.3413], [4.6212, -4.6362, -7.1203], [4.6279, -4.6149, -9.8743], [4.616, -4.6413, -4.3577], [-7.6547, -1.5944, -7.1176], [-7.7115, -1.4866, -9.8581], [0.0191, -9.2276, -11.5121], [-4.6144, -1.5612, -7.1405], [-4.6109, -1.5253, -9.9127], [-4.5982, -1.5303, -4.38], [-1.5232, -1.5436, -7.1429], [-1.5195, -1.5257, -9.9098], [-1.5537, -1.5337, -4.3732], [1.4341, -1.6699, -7.0744], [1.4785, -1.6087, -9.9763], [1.5384, -1.5325, -4.3705], [-7.6138, 1.5997, -7.0875], [-7.7862, 1.4219, -9.879], [0.016, -6.1501, -11.5033], [-4.6152, 1.5657, -7.1352], [-4.6117, 1.5094, -9.9216], [-4.5908, 1.5586, -4.3723], [-1.5238, 1.5565, -7.1378], [-1.5225, 1.5116, -9.92], [-1.5574, 1.5481, -4.3677], [0.0191, 0.0083, 0.0017], [-0.0123, -0.0064, -2.7753], [0.0227, -0.019, -11.5297], [-7.6706, 4.6005, -7.1424], [-7.707, 4.6115, -9.9281], [-0.0086, -3.0888, -11.5354], [-4.7489, 4.4753, -7.2367], [-4.6213, 4.6033, -9.9348], [-4.5682, 4.6352, -4.2524], [-10.775, -1.6283, -13.1248], [-3.0812, -9.2402, -8.5635], [-6.0991, -6.1898, -19.8652], [-6.1656, -6.1411, -8.6785], [-4.6318, -7.6867, -12.9096], [-10.7722, 1.5217, -12.845], [-3.0791, -6.158, -8.6874], [-1.5363, -7.6989, -12.8338], [-10.1174, -0.622, -9.3104], [1.5429, -7.6864, -12.7837], [-6.1557, -0.0039, -8.6324], [-3.0743, 0.0241, -5.649], [-3.0514, 0.0, -8.6372], [-1.5256, -10.7843, -12.742], [-9.2428, -3.0806, -8.6328], [-7.7309, -4.5714, -12.7164], [-7.6704, -4.6294, -15.8332], [1.5552, -10.7808, -12.7587], [-6.164, -3.0595, -8.6637], [-4.6306, -4.6, -12.7639], [-4.6264, -4.6577, -15.7775], [-3.0694, -3.0789, -5.6442], [-3.0672, -3.073, -8.6669], [-1.5302, -4.6174, -12.7748], [-9.2408, 3.0364, -8.6432], [1.5732, -4.5869, -12.7382], [-6.1963, 3.0312, -8.7001], [-3.0646, 3.2143, -5.607], [-3.0744, 3.0659, -8.6615], [-7.784, -1.5437, -12.8004], [0.0043, -9.2312, -8.6786], [-4.6281, -1.5328, -12.7823], [3.0798, -9.2271, -8.6417], [-1.5123, -1.5396, -12.791], [-1.5393, -1.5545, -1.5046], [1.6777, -1.5369, -12.7302], [1.5346, -1.5464, -1.5071], [-7.717, 1.5154, -12.7848], [0.0204, -6.1387, -8.7018], [-4.625, 1.5307, -12.7664], [3.0806, -6.129, -8.6487], [-1.5193, 1.5275, -12.762], [-1.5337, 1.5311, -1.5049], [-0.0012, 0.0048, -5.6323], [0.1122, -0.001, -8.6681], [-0.0145, -3.099, -5.6023], [0.0086, -3.0798, -8.6616], [3.0668, -3.0964, -5.6103], [3.1516, -2.9309, -8.6961]]}}}, "along c": {"the hops in one period of r²SCAN's route, each in some orientation and sense": [14, 13, 8, 11, 6, 7, 6, 11, 8, 13, 14, 12, 10, 9, 3, 9, 10, 12], "limiting hop": {"r²SCAN": 14, "PBEsol": 13, "RPBE": 13}, "migration barrier, eV": {"r²SCAN": 3.27, "PBEsol": 3.04, "RPBE": 2.84, "spread": "0.43 eV, or 14% of their mean size"}, "activation energy, with its formation, eV": {"r²SCAN": 6.94, "PBEsol": 6.61, "RPBE": 6.19, "spread": "0.74 eV, or 11% of their mean size"}, "r²SCAN migration volume": 2.0, "rates": {"r²SCAN unstable mode, i THz": 2.4, "r²SCAN Vineyard prefactor from form 1, in the fixed cell, THz": 30.0, "prefactor with thermal expansion, as used, THz": 66.0, "prefactor in a method with another limiting hop or lowest form, from r²SCAN's vibrations of those, with thermal expansion, as used, THz": {"PBEsol": 16.0, "RPBE": 16.0}, "log10 of the passages over one such saddle each way, per second, over the number of defects in the lowest form": {"100 °C": {"r²SCAN": -30.4, "PBEsol": -27.9, "RPBE": -25.2, "spread": 5.2}, "300 °C": {"r²SCAN": -15.0, "PBEsol": -13.6, "RPBE": -11.8, "spread": 3.2}, "400 °C": {"r²SCAN": -10.7, "PBEsol": -9.6, "RPBE": -8.1, "spread": 2.6}}}, "log10 of the defect's own diffusion coefficient at 300 °C, in cm²/s": {"r²SCAN": -29.8, "PBEsol": -28.2, "RPBE": -26.5}, "limiting saddle, in r²SCAN": {"moving atoms": [{"element": "Al", "off the straight line": 0.0, "neighbours": {"Ru": "1 at 2.49, 1 at 2.51, 1 at 2.64", "Al": "1 at 2.51, 2 at 2.54, 1 at 2.75, 1 at 3.00, 1 at 3.04"}, "Bader charge": 1.68, "Bader volume": 7.8}], "structure": {"elements, in order": "Al76Ru48", "positions": [[-3.0214, -9.2991, -14.2468], [-3.0195, -9.2159, -16.9655], [-3.0707, -9.2315, -11.5585], [-6.2015, -6.1049, -14.2679], [-6.1323, -6.1205, -17.0834], [-6.1362, -6.1642, -11.5231], [-4.7416, -7.7004, -7.2821], [-4.574, -7.6926, -9.9194], [-12.3838, -0.1518, -11.6173], [-3.0766, -6.1262, -14.3187], [-3.1083, -6.0137, -20.1321], [-3.0833, -6.1567, -11.5893], [-1.408, -7.691, -7.2409], [-1.5745, -7.6876, -9.9195], [-9.286, 0.0613, -11.4424], [1.5182, -7.6892, -7.1482], [1.5527, -7.6878, -9.9295], [-6.1831, -0.0034, -11.5418], [4.6335, -7.689, -7.1386], [4.6006, -7.6829, -9.9047], [-3.0651, -0.0124, -11.5312], [-9.0927, -3.2266, -14.3827], [-9.2371, -3.082, -17.0833], [-9.1671, -3.1563, -11.4301], [-7.6877, -4.6229, -7.1447], [-7.6769, -4.6496, -9.9133], [0.0151, -12.321, -11.5089], [-6.1748, -3.0698, -14.2845], [-6.156, -3.0413, -17.0557], [-6.1669, -3.0689, -11.51], [-4.7414, -4.4866, -7.2292], [-4.5966, -4.6211, -9.9424], [-4.6141, -4.5531, -4.2749], [-3.0509, -3.0734, -14.2759], [-3.0813, -3.0343, -17.0226], [-3.0724, -3.0667, -11.5192], [-1.4005, -4.4755, -7.2426], [-1.5335, -4.6029, -9.9451], [-1.6061, -4.6658, -4.2035], [1.5191, -4.6178, -7.13], [1.5322, -4.6257, -9.8867], [1.5323, -4.6498, -4.3542], [4.6219, -4.6165, -7.1357], [4.573, -4.5848, -9.9021], [4.6334, -4.6583, -4.3664], [-7.6772, -1.5621, -7.1358], [-7.7082, -1.5109, -9.9115], [-0.0078, -9.2183, -11.5157], [-4.6283, -1.5497, -7.154], [-4.6155, -1.5257, -9.9329], [-4.5972, -1.5365, -4.394], [-1.5317, -1.5518, -7.1432], [-1.5216, -1.5202, -9.906], [-1.5751, -1.532, -4.3708], [1.3784, -1.6969, -6.9915], [2.4797, -0.5861, -8.9489], [1.5276, -1.5481, -4.3286], [-7.6832, 1.5703, -7.1306], [-7.685, 1.5177, -9.9053], [-0.007, -6.1596, -11.5145], [-4.6301, 1.5487, -7.1491], [-4.6114, 1.5021, -9.928], [-4.6086, 1.5589, -4.3833], [-1.5185, 1.5332, -7.1578], [-1.4989, 1.4838, -9.9382], [-1.5827, 1.5586, -4.3754], [-0.0112, 0.0189, -0.0264], [-0.0279, 0.0107, -2.8047], [0.1271, -0.1039, -11.4723], [-7.7353, 4.562, -7.1815], [-7.7269, 4.598, -9.9313], [0.0697, -3.001, -11.4622], [-4.7342, 4.4622, -7.259], [-4.5933, 4.5961, -9.9548], [-4.7804, 4.6919, -4.226], [-10.7423, -1.7619, -13.0141], [-3.0776, -9.2547, -8.539], [-6.0589, -6.1593, -19.9283], [-6.1486, -6.1541, -8.6906], [-4.6402, -7.7227, -12.8541], [-3.491, -6.5725, -17.137], [-3.0757, -6.1463, -8.5202], [-1.5447, -7.6992, -12.81], [-9.2133, 0.0381, -8.6134], [1.5425, -7.6878, -12.771], [-6.1585, -0.0113, -8.6493], [-3.0841, 0.0098, -5.6625], [-3.0716, -0.0075, -8.6494], [-1.526, -10.7946, -12.7582], [-9.2247, -3.0761, -8.6626], [-7.702, -4.6169, -12.7644], [-7.6591, -4.6392, -15.8405], [1.5491, -10.7818, -12.7587], [-6.1727, -3.0622, -8.7007], [-4.6272, -4.6106, -12.8018], [-4.5904, -4.5848, -15.7931], [-3.07, -3.1751, -5.6346], [-3.0795, -3.0764, -8.6705], [-1.5273, -4.6017, -12.7549], [-9.2866, 3.0249, -8.7018], [1.5374, -4.5825, -12.7591], [-6.1725, 3.0435, -8.7027], [-3.1023, 3.204, -5.6131], [-3.0667, 3.0546, -8.6739], [-7.8167, -1.5273, -12.7553], [-0.0037, -9.236, -8.6732], [-4.6328, -1.5393, -12.7771], [3.067, -9.2137, -8.6309], [-1.4972, -1.5412, -12.7728], [-1.5433, -1.5332, -1.513], [1.5954, -1.5602, -12.9525], [1.5325, -1.5556, -1.5959], [-7.8045, 1.5372, -12.7635], [-0.0011, -6.1518, -8.6753], [-4.6263, 1.5251, -12.7833], [3.072, -6.1437, -8.6449], [-1.4919, 1.5086, -12.7543], [-1.5479, 1.5482, -1.5164], [-0.0165, -0.0011, -5.6044], [0.0767, -0.0068, -8.6347], [-0.0531, -3.1296, -5.549], [0.0391, -3.0373, -8.6925], [3.0737, -3.0997, -5.6001], [3.0744, -3.0063, -8.6237]]}}}}, "for reference, copper's vacancy, calculated alike": {"migration barrier, eV": {"r²SCAN": 0.81, "PBEsol": 0.82, "RPBE": 0.69}, "activation energy, with its formation, eV": {"r²SCAN": 1.96, "PBEsol": 2.07, "RPBE": 1.68}}, "doubts": ["Some of these results are doubtful; see the notes after them."], "notes_on_the_results": {"doubts": ["The potential's search left paths untried or unsettled that might be lower along c.", "Among the single defects, which set the chemical potentials: The search found other magnetic states, lower by up to 0.53 eV in r²SCAN, 0.19 eV in PBEsol and 0.26 eV in RPBE. Their energies are used, but their structures weren't relaxed again. r²SCAN tends to overstate metals' magnetism."]}, "run_times": ["r²SCAN relaxation of the crystal, and its stresses in each functional, in our DFT code (5 atoms): 140 s on 16 vCPUs (AMD EPYC).", "r²SCAN relaxation in our DFT code, 14 runs (124 to 125 atoms): 15 to 98 s each on 16 vCPUs (AMD EPYC).", "r²SCAN single point, with a search for lower electronic states, in our DFT code (125 atoms): 204 s on 16 vCPUs (AMD EPYC).", "PBEsol single point, with a search for lower electronic states, in our DFT code, 25 runs (124 to 125 atoms): 13 to 29 s each on one H200.", "RPBE single point, with a search for lower electronic states, in our DFT code, 26 runs (124 to 125 atoms): 12 to 24 s each on one H200.", "r²SCAN vibrations in our DFT code, 5 runs (124 to 125 atoms): 15 to 664 s each on one H200.", "search for forms and paths on a learned potential (124 atoms): 3,269 s on 16 vCPUs (AMD EPYC).", "r²SCAN single points on proposed structures in our DFT code, 10 runs (124 atoms): 102 to 280 s each on 16 vCPUs (AMD EPYC, Intel Xeon).", "r²SCAN climbing-image elastic band in our DFT code, 12 runs (124 atoms): 18 to 32 s each on one H200.", "r²SCAN climbing-image elastic band in our DFT code, 2 runs (124 atoms): 19 to 24 s each on one H100.", "r²SCAN single point, with a search for lower electronic states, in our DFT code, 24 runs (124 atoms): 17 to 36 s each on one H200.", "r²SCAN single point, with a search for lower electronic states, in our DFT code (124 atoms): 20 s on one H100.", "PBEsol single point, with a search for lower electronic states, in our DFT code (124 atoms): 14 s on one H100."]}